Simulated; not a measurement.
{"series": "Grain boundaries in WSi2 (C11b): symmetric tilt about [1-10]", "what_changes": "the tilt angle, which is 0° on (001)", "about": "These values are gathered from the members' own records, and the series may have further members that aren't given here. A pair of members is compared in the methods that have both. The methods disagree on it if two put it in opposite orders, each by more than any stated margin, and it's otherwise too close to tell if one is within that margin. Signs are counted likewise. A percentage is null where the mean size is within the margin. Agreement between methods doesn't show that they're right.", "quantities": [{"quantity": "the boundary's energy, in J/m²"}, {"quantity": "the work of separation, in J/m²"}, {"quantity": "the excess volume, in Å³/Å²", "methods_and_checks": [{"for": ["32°, (1 1 12)[1-10] symmetric tilt boundary", "38°, (1 1 10)[1-10] symmetric tilt boundary"], "about": "DFT at 0 K in the DFT code, on the lowest form that a search with potentials found, but for any that was set aside. r²SCAN relaxed it, and PBEsol and RPBE are single points, scaled to their own bulk volumes. The boundary has the crystal's own composition. The parted faces keep the boundary's repeat, or a small multiple of it, with no larger reconstruction, and may keep part of the boundary. A larger repeat or a further search may find a weaker cut. Our energies of conducting compounds' boundaries have no lab check, as we found no usable measurement."}, {"for": ["47°, (118)[1-10] symmetric tilt boundary", "60°, (116)[1-10] symmetric tilt boundary", "69°, (115)[1-10] symmetric tilt boundary", "81°, (114)[1-10] symmetric tilt boundary", "92°, (3 3 10)[1-10] symmetric tilt boundary", "98°, (113)[1-10] symmetric tilt boundary", "105°, (338)[1-10] symmetric tilt boundary", "120°, (112)[1-10] symmetric tilt boundary", "138°, (334)[1-10] symmetric tilt boundary", "148°, (111)[1-10] symmetric tilt boundary", "158°, (332)[1-10] symmetric tilt boundary", "163°, (221)[1-10] symmetric tilt boundary"], "about": "DFT at 0 K in the DFT code, on the lowest form that a search with potentials found, but for any that was set aside. r²SCAN relaxed it, and PBEsol and RPBE are single points, scaled to their own bulk volumes. The boundary has the crystal's own composition. The parted faces keep the boundary's repeat, with no larger reconstruction, and may keep part of the boundary. A larger repeat or a further search may find a weaker cut. Our energies of conducting compounds' boundaries have no lab check, as we found no usable measurement."}], "members": [{"member": "32°, (1 1 12)[1-10] symmetric tilt boundary", "r²SCAN": 0.35}, {"member": "38°, (1 1 10)[1-10] symmetric tilt boundary", "r²SCAN": 0.3}, {"member": "47°, (118)[1-10] symmetric tilt boundary", "r²SCAN": 0.34}, {"member": "60°, (116)[1-10] symmetric tilt boundary", "r²SCAN": 0.16}, {"member": "69°, (115)[1-10] symmetric tilt boundary", "note": "With all its atoms free, the cleaved cell's thin grains or its second boundary changed, and r²SCAN's work of separation was 3.31 J/m². So the half of it around that boundary was held, which can leave the work a few per cent high.", "r²SCAN": 0.29}, {"member": "81°, (114)[1-10] symmetric tilt boundary", "r²SCAN": 0.17}, {"member": "92°, (3 3 10)[1-10] symmetric tilt boundary", "r²SCAN": 0.29}, {"member": "98°, (113)[1-10] symmetric tilt boundary", "r²SCAN": 0.48}, {"member": "105°, (338)[1-10] symmetric tilt boundary", "note": "Few or none of the search's random starts led straight to this form, so a lower one may well exist.", "r²SCAN": 0.4}, {"member": "120°, (112)[1-10] symmetric tilt boundary", "r²SCAN": 0.39}, {"member": "138°, (334)[1-10] symmetric tilt boundary", "r²SCAN": 0.42}, {"member": "148°, (111)[1-10] symmetric tilt boundary", "r²SCAN": 0.29}, {"member": "158°, (332)[1-10] symmetric tilt boundary", "r²SCAN": 0.28}, {"member": "163°, (221)[1-10] symmetric tilt boundary", "r²SCAN": 0.21}]}]}